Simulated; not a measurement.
{"property": "segregation of a dopant, solute or vacancy to a planar fault", "host": "Al", "host_structure": "fcc", "fault": "top of the slip by 1/6[1 1 -2] on (1 1 1)", "guest": "Y on a site of Al", "series": ["Guests on sites of Al at the top of the slip by 1/6[1 1 -2] on (1 1 1) in fcc Al"], "definition": "A segregation energy is that of the cell with the guest at a site, less that with it at the reference, 10.4 Å from the fault's middle. A negative one means that the fault binds the guest. The crystal has slipped by 0.62 of the vector, where its energy is highest, so a negative one lowers the barrier to slip.", "method": "r²SCAN, with plane waves and PAW, in a fixed periodic cell of 120 sites, in which the faults lie 23 Å apart and the guest 9.8 Å from its images. The learned potential PET-MAD, which knows no charge, relaxed 15 starts, with the guest or its neighbours pushed off each site. r²SCAN relaxed every atom, from each ideal site, keeping each start's symmetry, with each atomic plane's centre held sideways. The plane waves faded out smoothly about a cutoff of 300 eV, with Gaussian smearing of 0.2 eV, and energies are taken to zero width. It was relaxed on 4×4×2 k-points, and its energy is on 10×10×3. The DFT code's search for lower electronic states ran on each final structure, on the coarser mesh, and included magnetic ones. PBEsol and RPBE repeated the main sites as single points on r²SCAN's structures, at 300 and 300 eV. The structures were scaled by 1.005 for PBEsol and 1.018 for RPBE, which brings the pure host to that functional's own volume. There is no spin–orbit coupling, and no vibration or temperature. Neighbours are listed out to 3.45 Å, or to 1.22 times the nearest one's distance if that is more.", "known_errors": "These segregation energies haven't been checked against measurements. Wider or longer cells, or denser k-meshes, moved the energies of ten substitutional solutes in nonmagnetic elemental metals by 0.005 eV (5%) on average, and at most by 0.02. Larger cells weren't tried in compounds. A search with three times the starts and no symmetry changed one of 13 cases drawn at random, none of them an interstitial, by over 0.01 eV. That was Ni in TiN, by 0.06, which can leave its site in several directions. A metal's expansion is an estimate, corrected by the finer mesh's stress and a guessed stiffness, and can differ by 0.05 Å from its relaxed structure's.", "segregation_energy_on_the_site_nearest_the_fault's_middle_eV": {"r2SCAN": -0.393, "PBEsol": -0.314, "RPBE": -0.313}, "agreement": "The methods agree on the sign. They span 0.08, or 24% of their mean size.", "sites": [{"height_ang": -1.19, "segregation_energy_eV": {"r2SCAN": -0.393, "PBEsol": -0.314, "RPBE": -0.313}, "r2SCAN": {"without_the_guest": {"neighbours_ang": "2 Al at 2.783, 6 Al at 2.825, 3 Al at 2.832, 1 Al at 3.283"}, "neighbours_ang": "2 Al at 2.890, 2 Al at 2.915, 2 Al at 2.947, 2 Al at 2.958, 2 Al at 3.000, 1 Al at 3.007, 1 Al at 3.152, 1 Al at 3.368", "move_off_the_site_ang": 0.14, "segregation_on_the_coarser_mesh_eV": -0.365}}, {"height_ang": -3.51, "segregation_energy_eV": {"r2SCAN": -0.137, "PBEsol": -0.088, "RPBE": -0.084}, "r2SCAN": {"without_the_guest": {"neighbours_ang": "9 Al at 2.824, 3 Al at 2.832"}, "neighbours_ang": "6 Al at 2.924, 1 Al at 2.927, 2 Al at 2.935, 1 Al at 2.972, 2 Al at 2.978", "move_off_the_site_ang": 0.09, "segregation_on_the_coarser_mesh_eV": -0.136}}, {"height_ang": -5.82, "segregation_energy_eV": {"r2SCAN": 0.052}, "r2SCAN": {"without_the_guest": {"neighbours_ang": "12 Al at 2.825"}, "neighbours_ang": "6 Al at 2.923, 3 Al at 2.935, 3 Al at 2.941", "move_off_the_site_ang": 0.01, "segregation_on_the_coarser_mesh_eV": 0.029}}, {"height_ang": -8.12, "segregation_energy_eV": {"r2SCAN": 0.001}, "r2SCAN": {"without_the_guest": {"neighbours_ang": "12 Al at 2.826"}, "neighbours_ang": "6 Al at 2.922, 6 Al at 2.937", "move_off_the_site_ang": 0.0, "segregation_on_the_coarser_mesh_eV": -0.002}}, {"height_ang": -10.43, "role": "the reference", "stands_at_eV": 0.0, "r2SCAN": {"without_the_guest": {"neighbours_ang": "12 Al at 2.826"}, "neighbours_ang": "6 Al at 2.922, 5 Al at 2.937, 1 Al at 2.941", "move_off_the_site_ang": 0.01}}], "change_in_the_fault's_energy_for_each_percent_of_those_sites_mJ_per_m2": {"about": "It's an estimate for dilute guests spread at random, with no segregation. One part sums the energies on the 6 atomic planes of Al nearest the fault, and is uncertain by about 0.7, from the reference alone. The other is from the fault's own stress, as each per cent changes the lattice by +0.371%, taken as alike along all axes.", "r2SCAN": -22.4, "its_parts": {"from_the_sites": -22.2, "from_the_lattice": -0.2}}, "relaxation_volume_at_the_reference_from_the_cell's_pressure_r2SCAN_ang3": 17.8, "clean_fault_r2SCAN": {"energy_mJ_per_m2": 218, "expansion_along_the_normal_ang": 0.09, "volume_for_each_site_ang3": 16.02}, "perfect_crystal_r2SCAN": {"space_group": "Fm-3m (225)", "unstrained_cell_to_which_the_indices_refer": {"a_ang": 3.995, "b_ang": 3.995, "c_ang": 3.995, "alpha": 90.0, "beta": 90.0, "gamma": 90.0}, "bulk_modulus_at_fixed_shape_and_sites_GPa": 92}, "structures_r2SCAN": {"about": "The atoms are those nearest the guest, in Å from it, with z along the fault's normal.", "cell_ang": [[8.475, -4.893, 0.0], [0.0, 9.786, 0.0], [-0.537, 1.321, 23.177]], "at_a_height_of_-1.19_ang": ["Y 0.000 0.000 0.000", "Al -0.584 1.435 2.439", "Al 0.951 -1.225 2.439", "Al 1.482 -2.508 -0.097", "Al -1.430 2.538 -0.098", "Al -1.487 -2.539 -0.154", "Al -2.943 -0.019 -0.156", "Al 1.462 2.565 -0.170", "Al 2.953 -0.016 -0.169", "Al 1.442 -0.828 -2.497", "Al 0.005 1.663 -2.498", "Al -1.438 -0.831 -2.507", "Al -1.911 -1.105 2.249", "Al 2.217 1.280 2.189", "Al -2.810 1.635 -2.455", "Al 0.010 -3.252 -2.455", "Al 2.824 1.632 -2.480", "Al -3.358 1.338 2.276", "Al -0.521 -3.576 2.277", "Al 0.882 3.793 2.283", "Al 3.725 -1.133 2.284", "Al -0.532 -0.308 4.648", "Al 0.008 -4.869 -0.139", "Al -4.212 2.441 -0.140", "Al 2.328 -3.610 2.305", "Al -1.962 3.822 2.302", "Al 4.222 2.438 -0.189", "Al -1.405 4.084 -2.481", "Al 2.835 -3.259 -2.480", "Al -2.826 -3.272 -2.502"], "at_the_reference": ["Y 0.000 0.000 0.000", "Al -1.461 -2.530 0.009", "Al 1.463 -2.529 0.007", "Al -2.922 0.001 0.006", "Al -1.458 2.532 0.006", "Al 1.463 2.531 0.005", "Al 2.924 0.002 0.007", "Al 1.462 -0.842 -2.403", "Al -1.460 -0.843 -2.404", "Al 0.001 1.688 -2.403", "Al 0.002 -1.684 2.409", "Al -1.457 0.843 2.409", "Al 1.460 0.843 2.409", "Al 0.001 -3.249 -2.314", "Al -2.813 1.626 -2.315", "Al 2.817 1.627 -2.316", "Al -2.814 -1.625 2.325", "Al 0.002 3.252 2.324", "Al 2.816 -1.625 2.326", "Al -4.236 -2.445 0.007", "Al 0.002 -4.892 0.007", "Al -4.236 2.448 0.007", "Al -2.836 -3.273 -2.336", "Al -1.416 4.094 -2.337", "Al 2.839 -3.272 -2.336", "Al 4.256 -0.820 -2.337", "Al 1.419 -4.091 2.348", "Al -4.253 0.820 2.347", "Al -2.835 3.274 2.347", "Al 2.838 3.275 2.346"]}, "run_times": ["r²SCAN relaxation of the perfect crystal, in the DFT code (1 atoms): 9 s on 8 vCPUs (AMD EPYC).", "r²SCAN single points of the perfect crystal, in the DFT code (10 atoms): 59 s on 8 vCPUs (AMD EPYC).", "r²SCAN relaxations and single points along a slip, in the DFT code, 2 runs (10 atoms): 62 to 598 s each on 16 vCPUs (AMD EPYC).", "a search of a guest's sites and forms on the learned potential PET-MAD (120 atoms): 67 s on 16 vCPUs (AMD EPYC).", "r²SCAN runs of the wide cell without a guest, in the DFT code, 2 runs (120 atoms): 200 to 231 s each on 16 vCPUs (AMD EPYC, Intel Xeon).", "r²SCAN relaxation and single point of a guest at one site, in the DFT code, 5 runs (120 atoms): 678 to 1,048 s each on 16 vCPUs (Intel Xeon, Intel Xeon 6975P-C, Intel Xeon Platinum 8488C).", "PBEsol search for the perfect crystal's volume, in the DFT code (1 atoms): 4 s on 8 vCPUs (AMD EPYC).", "PBEsol single points on r²SCAN's structures, in the DFT code, 3 runs (120 atoms): 439 to 569 s each on 16 vCPUs (Intel Xeon, Intel Xeon 6975P-C).", "RPBE search for the perfect crystal's volume, in the DFT code (1 atoms): 5 s on 8 vCPUs (AMD EPYC).", "RPBE single points on r²SCAN's structures, in the DFT code, 3 runs (120 atoms): 218 to 884 s each on 16 vCPUs (AMD EPYC, AMD EPYC 9755, Intel Xeon Platinum 8259CL)."]}